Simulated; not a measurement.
{"formula": "RaAl2O4", "space_group": "P6_322", "property": "Bader charges", "method": {"name": "r²SCAN, with Bader's analysis of the density", "program": "our DFT code", "known_error": "In our tests on over 100 crystals, our DFT code's and VASP's mean charges of an element differed by 0.01 e in the median, and by about 0.3 e at most, in perchlorates, where our DFT code's match a calculation with all the electrons."}, "notes": ["A Bader charge is not an oxidation state: in a salt it's usually smaller, and in an alloy it also counts how the atoms share the space.", "Our own script averages the atoms' charges, and gives any maximum of the density on a bond between two like atoms of a non-metal or metalloid to those atoms.", "The values leave out spin–orbit coupling.", "The remaining notes are on the crystal's structure and ground state.", "Nearly all the compounds of Ra from which the hull is built are copies of like elements' compounds, so a missing competing phase is likelier than usual.", "The gap in r²SCAN is typically 20 to 30% too narrow, by our tests."], "values": {"mean_charges_e": {"Ra": 1.67, "Al": 2.56, "O": -1.7}, "mean_basin_volumes_Å3": {"Ra": 28.9, "Al": 3.5, "O": 17.8}}, "structure": {"cell": {"a": 5.274, "c": 8.982}, "sites": [["Ra", "2b", 0, 0, 0.25], ["Al", "4f", "1/3", "2/3", 0.055], ["O", "2c", "1/3", "2/3", 0.25], ["O", "6g", 0.3643, 0, 0]], "relaxed_in": "r²SCAN", "starting_structure": "a guess, made by putting other elements into another crystal's structure, with its cell estimated from like compounds, by learned potentials and a fit to DFT's volumes"}, "ground_state": {"method": "r²SCAN", "program": "our DFT code", "energy_above_hull_meV_per_atom": 0, "magnetic_order": "none"}, "notes_on_the_results": {"notes": ["The remaining notes are on the crystal's structure and ground state.", "The crystal's relaxation began in space group P2_1 with 28 atoms in the primitive cell, and ended within 0.03 Å of the higher symmetry of space group P6_322."]}, "run_times": {"this_property": ["Our DFT code, r²SCAN single point with Bader charges (14 atoms, 245 k-points): 29 s on 4 vCPUs (Intel Xeon)."]}}